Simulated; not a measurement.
{"series": "Thermal ALD on η₂-CuAl(001) with Al(N(CH3)2)3 and then H2", "what_changes": "the metal's precursor", "about": "These values are gathered from the members' own records, and the series may have further members that aren't given here. A pair of members is compared in the methods that have both. The methods disagree on it if two put it in opposite orders, each by more than any stated margin, and it's otherwise too close to tell if one is within that margin. Signs are counted likewise. A percentage is null where the mean size is within the margin. Agreement between methods doesn't show that they're right.", "quantities": [{"quantity": "the lowest temperature at which the film grows, limited or not, in K", "methods_and_checks": ["Our own mean-field simulations of thermal ALD on one face of the film, every 25 °C from 50 to 650 °C, with rate constants from plane-wave DFT: rev-vdW-DF2's structures and vibrations, and each functional's single points. Doses are 10 Pa of the precursor for 2 s and 100 Pa of each co-reactant for 10 s. optB88-vdW is close kin to rev-vdW-DF2, and RPBE has no dispersion, which can give a molecule a false barrier to landing. The model has only the film's own surface and buries free carbon only where a quantity says so, so it can miss the decomposition that ends a real window. It assumes that by-products never return, so that an uphill cycle can run, that a dose of Si or B limits itself, and that just one layer of a compound film can react in a cycle, and mixes freely. It also assumes that H and a co-reactant's own species don't crowd the precursor's, though in DFT's layers they do. Many windows rest on that, so a note gives rev-vdW-DF2's value with shared crowding where it differs. Each cycle has its own list of steps, whose choice can change a carbon-bearing precursor's growth hundreds of times, and decide whether there is any. A full layer can jam, since a step's products need their whole size in it, which can give a false lack of growth. Growth can be very sensitive to those sizes: making one residue 7% smaller cut one cycle's a hundredfold, and giving fragments that differ only in H their own sizes, in place of one, moved some onsets by over 200 K, in several functionals alike. Growth counts as the film's where it's near its composition, the precursor doesn't go on depositing with its residues, and no one foreign solid stays favoured, with over one atom a nm² of its foreign elements on the face, through all the doses (in unlimited growth, the precursor's) of the last cycle, or of most of the last ones where they swing. One usually is after some dose, so a real film may be impure. Growth doesn't count as self-limited where a longer dose of the precursor, or of a co-reactant with Al or Zn, was found to raise the deposit steeply, to several layers. All four functionals put every checked deposition from a halide, a carbonyl or RuO4 too far uphill, by about half of its enthalpy's mean size, so a lack of growth, or etching, may be false even where they agree. This model missed our pass mark against published processes (70% of each outcome right, and temperatures within 50 K, better than guessing their median and 75% in order). So did an earlier version, whose cases guided its changes. It ran at its own doses, on flat faces, and is fitted to no case, but wasn't built blind to any. Growth counted, self-limited or not, at any temperature that the paper tried, unless one foreign solid stayed favoured. The figures are rev-vdW-DF2's. Its new cases are too few for a pass. Of 6 processes that grew the metal, it grew it in 3, but all of those are just old cases with one more dose. In 6 that grew an oxide or a nitride, it grew no metal, but nothing else either. For 7 precursors, its temperatures of decomposition were a mean 219 K from the published ones (42% of the absolute temperature; +162 K with its sign), or 120 K (23%; +40 K) if their carbon can become graphite, against 85 K for guessing their median. Many of the published ones are only upper bounds, and one is disputed. On the old cases, which are no test of the changes, it grew the metal in 19 of the 24 that did (RPBE in 4, and rev-vdW-DF2 in 2 if every adsorbate crowds every other), and wrongly in 3 of the 11 that didn't. It was off by 78 K (16%; +58 K) in 18 lowest reported temperatures of growth, against 47 K for guessing, and by 267 K (50%; +255 K) in 8 of decomposition, or 126 K (24%; +37 K) with graphite, against 86 K. Temperatures outside 50 to 650 °C count as those ends, and without graphite 9 of the 15 precursors didn't decompose below 650 °C. Most of the processes that grew the metal burn the ligands of Ru, Rh or Ir, and none confirms the model's growth from a chloride, or of a silicide or an aluminide. The model also missed our pass mark on published processes for Co, Cu, Ni, Pt, W and four nitrides, with no silicide or aluminide among them. They were listed beforehand, but the model was then changed after runs on closely related cycles, and a few weren't calculated. In rev-vdW-DF2 it grew the metal in 13 of 15 that did (7 if every adsorbate crowds every other, and 4 in RPBE), though two of those were only a Cu precursor's own decomposition. The count stayed at 13 until more of nitrogen's steps were added, which made it 14, but that came after these results had been seen, so the gain is no test. It grew the metal in just 2 of 12 more that had been set aside as poorer tests. It grew a conducting nitride in 2 of 10 that did, and only from 450 °C. Of 28 that gave an oxide, another nitride or nothing, it wrongly grew the conductor in 11 (4 with that crowding), and nothing in 14. With O₂ or O₃ as the only co-reactant, all 12 processes of Co, Cu, Ni and W really gave oxides, but it gave the metal in 7. It was off by a mean 122 K (23% of the absolute temperature; +89 K with its sign) in 11 lowest reported temperatures of growth, most of all on the nitrides, against 79 K for guessing their median. In 11 temperatures of decomposition, many only bounds and none on Cu or Ni, it was off by 264 K (51%; +264 K), or 135 K (26%; +84 K) with graphite, against 66 K. Those figures count as 650 °C the 2 that didn't grow below that, and the 7 that didn't decompose (1 with graphite)."], "members": [{"member": "Cu(P(CH3)3)(acac)", "note": "None up to 923 K in rev-vdW-DF2, r²SCAN+rVV10, optB88-vdW and RPBE. The cycles already deposit from 673 K in rev-vdW-DF2 (solid Al2O3) and 723 K in optB88-vdW (solid Al2O3), and only the favouring of that solid keeps this from counting. How much of it would form wasn't calculated. Any metal from the precursor by itself grows at this compound face's rates, though it would soon cover the face, so such growth may be false. The precursor's carbon has no sink in the model's main runs, so any that stays shuts the face, and limits the growth by assumption. A lack of deposition by the precursor alone, or a window's upper end, is therefore no sign that it's stable. In the other limit, if its carbon can also become graphite with no barrier, which may be too easy, the precursor alone still stops up to 650 °C in rev-vdW-DF2. Other residues, or fragments that don't reach bare C, can still shut the face, so that is no sign of stability either. At 200 °C in rev-vdW-DF2, where no growth is given, Cu starts to deposit within 200 more cycles, though perhaps not as the pure film. A functional was run so long at one temperature at most, so growth may start late at others too. Near or below the simulated amounts of O*, DFT's layers rebuild the face or react, so their saturation is unsure, and a real face may go on reacting."}, {"member": "Cu(P(CH3)3)Cp", "note": "None up to 923 K in rev-vdW-DF2, r²SCAN+rVV10 and optB88-vdW. Perhaps lower in RPBE. The cycles already deposit from 498 K in r²SCAN+rVV10 (solid C) and 423 K in optB88-vdW (solid C), and only the favouring of that solid keeps this from counting. How much of it would form wasn't calculated. As the precursor lands, a ligand already lets go of much of its hold on the metal, so its binding includes that, and its first barriers aren't those of the whole molecule. Whether a search finds such a form is partly chance, and can make similar precursors' binding differ by over 2 eV. The precursor's carbon has no sink in the model's main runs, so any that stays shuts the face, and limits the growth by assumption. A lack of deposition by the precursor alone, or a window's upper end, is therefore no sign that it's stable. In the other limit, if its carbon can also become graphite with no barrier, which may be too easy, the precursor alone first goes on depositing at 475 °C in rev-vdW-DF2. Only bare C atoms and chains become graphite, so any other fragments can jam the face, and delay that by over 100 K. In rev-vdW-DF2 at 125 to 400 °C a dose converts or removes nearly all of the main solid in the one layer within reach, so with a deeper reach it might go on.", "RPBE": 323.0}, {"member": "Cu(acac)2", "note": "None up to 923 K in rev-vdW-DF2, r²SCAN+rVV10, optB88-vdW and RPBE. The cycles already deposit from 798 K in r²SCAN+rVV10 (solid Al2O3) and 798 K in optB88-vdW (solid Al2O3), and only the favouring of that solid keeps this from counting. How much of it would form wasn't calculated. Any metal from the precursor by itself grows at this compound face's rates, though it would soon cover the face, so such growth may be false. As the precursor lands, a ligand already lets go of much of its hold on the metal, so its binding includes that, and its first barriers aren't those of the whole molecule. Whether a search finds such a form is partly chance, and can make similar precursors' binding differ by over 2 eV. The precursor's carbon has no sink in the model's main runs, so any that stays shuts the face, and limits the growth by assumption. A lack of deposition by the precursor alone, or a window's upper end, is therefore no sign that it's stable. In the other limit, if its carbon can also become graphite with no barrier, which may be too easy, the precursor alone still stops up to 650 °C in rev-vdW-DF2. Other residues, or fragments that don't reach bare C, can still shut the face, so that is no sign of stability either. At 275 °C in r²SCAN+rVV10 the cycles don't settle, but swing, and their mean is given. Such swings need the model's uniform layer, and may not be real. Near or below the simulated amounts of O*, DFT's layers rebuild the face or react, so their saturation is unsure, and a real face may go on reacting."}, {"member": "Cu(dmap)2", "note": "None up to 923 K in rev-vdW-DF2, r²SCAN+rVV10 and optB88-vdW. The cycles already deposit from 498 K in r²SCAN+rVV10 (solid Al2O3) and 423 K in optB88-vdW (solid C), and only the favouring of that solid keeps this from counting. How much of it would form wasn't calculated. Any metal from the precursor by itself grows at this compound face's rates, though it would soon cover the face, so such growth may be false. As the precursor lands, a ligand already lets go of much of its hold on the metal, so its binding includes that, and its first barriers aren't those of the whole molecule. Whether a search finds such a form is partly chance, and can make similar precursors' binding differ by over 2 eV. The precursor's carbon has no sink in the model's main runs, so any that stays shuts the face, and limits the growth by assumption. A lack of deposition by the precursor alone, or a window's upper end, is therefore no sign that it's stable. In the other limit, if its carbon can also become graphite with no barrier, which may be too easy, the precursor alone first goes on depositing at 175 °C in rev-vdW-DF2. Only bare C atoms and chains become graphite, so any other fragments can jam the face, and delay that by over 100 K. At 125 to 200 °C in rev-vdW-DF2; 125 to 200 °C in optB88-vdW; 175 °C in RPBE the cycles don't settle, but swing, and their mean is given. Such swings need the model's uniform layer, and may not be real. In rev-vdW-DF2 at 150 to 175, 250 to 275 and 400 °C a dose converts or removes nearly all of the main solid in the one layer within reach, so with a deeper reach it might go on. Near or below the simulated amounts of O*, DFT's layers rebuild the face or react, so their saturation is unsure, and a real face may go on reacting.", "RPBE": 723.0}, {"member": "Cu(hfac)(cod)", "note": "None up to 923 K in rev-vdW-DF2, r²SCAN+rVV10, optB88-vdW and RPBE. As the precursor lands, a ligand already lets go of much of its hold on the metal, so its binding includes that, and its first barriers aren't those of the whole molecule. Whether a search finds such a form is partly chance, and can make similar precursors' binding differ by over 2 eV. The precursor's carbon has no sink in the model's main runs, so any that stays shuts the face, and limits the growth by assumption. A lack of deposition by the precursor alone, or a window's upper end, is therefore no sign that it's stable. In the other limit, if its carbon can also become graphite with no barrier, which may be too easy, the precursor alone still stops up to 650 °C in rev-vdW-DF2. Other residues, or fragments that don't reach bare C, can still shut the face, so that is no sign of stability either. Near or below the simulated amounts of F* and O*, DFT's layers rebuild the face or react, so their saturation is unsure, and a real face may go on reacting."}, {"member": "Cu(hfac)(vtms)", "note": "None up to 923 K in rev-vdW-DF2, r²SCAN+rVV10, optB88-vdW and RPBE. The cycles already deposit from 573 K in r²SCAN+rVV10 (solid Al2O3) and 598 K in optB88-vdW (solid C), and only the favouring of that solid keeps this from counting. How much of it would form wasn't calculated. As the precursor lands, a ligand already lets go of much of its hold on the metal, so its binding includes that, and its first barriers aren't those of the whole molecule. Whether a search finds such a form is partly chance, and can make similar precursors' binding differ by over 2 eV. The precursor's carbon has no sink in the model's main runs, so any that stays shuts the face, and limits the growth by assumption. A lack of deposition by the precursor alone, or a window's upper end, is therefore no sign that it's stable. In the other limit, if its carbon can also become graphite with no barrier, which may be too easy, the precursor alone still stops up to 650 °C in rev-vdW-DF2. Other residues, or fragments that don't reach bare C, can still shut the face, so that is no sign of stability either. Near or below the simulated amounts of F* and O*, DFT's layers rebuild the face or react, so their saturation is unsure, and a real face may go on reacting."}, {"member": "Cu(hfac)2", "note": "None up to 923 K in rev-vdW-DF2, r²SCAN+rVV10, optB88-vdW and RPBE. As the precursor lands, a ligand already lets go of much of its hold on the metal, so its binding includes that, and its first barriers aren't those of the whole molecule. Whether a search finds such a form is partly chance, and can make similar precursors' binding differ by over 2 eV. The precursor's carbon has no sink in the model's main runs, so any that stays shuts the face, and limits the growth by assumption. A lack of deposition by the precursor alone, or a window's upper end, is therefore no sign that it's stable. In the other limit, if its carbon can also become graphite with no barrier, which may be too easy, the precursor alone still stops up to 650 °C in rev-vdW-DF2. Other residues, or fragments that don't reach bare C, can still shut the face, so that is no sign of stability either. Near or below the simulated amounts of F* and O*, DFT's layers rebuild the face or react, so their saturation is unsure, and a real face may go on reacting."}, {"member": "[Cu(Me-amd)]2", "note": "None up to 923 K in rev-vdW-DF2, r²SCAN+rVV10, optB88-vdW and RPBE. In rev-vdW-DF2 and optB88-vdW it may lie at a temperature above 673 K whose equations couldn't be integrated. The cycles already deposit from 398 K in optB88-vdW (solid AlN) and 823 K in RPBE (solid C), and only the favouring of that solid keeps this from counting. How much of it would form wasn't calculated. Any metal from the precursor by itself grows at this compound face's rates, though it would soon cover the face, so such growth may be false. As the precursor lands, a ligand already lets go of much of its hold on the metal, so its binding includes that, and its first barriers aren't those of the whole molecule. Whether a search finds such a form is partly chance, and can make similar precursors' binding differ by over 2 eV. The precursor's carbon has no sink in the model's main runs, so any that stays shuts the face, and limits the growth by assumption. A lack of deposition by the precursor alone, or a window's upper end, is therefore no sign that it's stable. In the other limit, if its carbon can also become graphite with no barrier, which may be too easy, the precursor alone first goes on depositing at 225 °C in rev-vdW-DF2. Only bare C atoms and chains become graphite, so any other fragments can jam the face, and delay that by over 100 K. In rev-vdW-DF2 at 150 and 275 to 400 °C a dose converts or removes nearly all of the main solid in the one layer within reach, so with a deeper reach it might go on."}, {"member": "[Cu(iPr-amd)]2", "note": "None up to 923 K in rev-vdW-DF2, r²SCAN+rVV10, optB88-vdW and RPBE. Any metal from the precursor by itself grows at this compound face's rates, though it would soon cover the face, so such growth may be false. As the precursor lands, a ligand already lets go of much of its hold on the metal, so its binding includes that, and its first barriers aren't those of the whole molecule. Whether a search finds such a form is partly chance, and can make similar precursors' binding differ by over 2 eV. The precursor's carbon has no sink in the model's main runs, so any that stays shuts the face, and limits the growth by assumption. A lack of deposition by the precursor alone, or a window's upper end, is therefore no sign that it's stable. In the other limit, if its carbon can also become graphite with no barrier, which may be too easy, the precursor alone first goes on depositing at 525 °C in rev-vdW-DF2. Only bare C atoms and chains become graphite, so any other fragments can jam the face, and delay that by over 100 K. In rev-vdW-DF2 at 350 to 400 °C a dose converts or removes nearly all of the main solid in the one layer within reach, so with a deeper reach it might go on."}, {"member": "[CuCl]3", "note": "None up to 923 K in rev-vdW-DF2, r²SCAN+rVV10 and optB88-vdW. The cycles already deposit from 423 K in rev-vdW-DF2 (solid C), 523 K in r²SCAN+rVV10 (solid C) and 423 K in optB88-vdW (solid C), and only the favouring of that solid keeps this from counting. How much of it would form wasn't calculated. For this halide the functionals may err downhill. rev-vdW-DF2's enthalpy of 1/4 [CuCl]4(g) → Cu(s) + 1/2 Cl2(g) at 25 °C is 0.72 eV, 28% under ωB97M-V's 1.00 (which uses the metal's measured sublimation), and optB88-vdW's is near it. So their growth, above all by the precursor alone, may be false or begin too cold. Any metal from the precursor by itself grows at this compound face's rates, though it would soon cover the face, so such growth may be false. In rev-vdW-DF2 CuCl's dose is over 10,000 times its vapour pressure at 50 °C, so it would probably just condense there. The model doesn't let it, so any growth there may be false. At 175 °C in optB88-vdW the cycles don't settle, but swing, and their mean is given. Such swings need the model's uniform layer, and may not be real. In rev-vdW-DF2 at 150 to 400 °C a dose converts or removes nearly all of the main solid in the one layer within reach, so with a deeper reach it might go on. Near or below the simulated amounts of Cl*, DFT's layers rebuild the face or react, so their saturation is unsure, and a real face may go on reacting.", "RPBE": 373.0}, {"member": "[CuI]3", "note": "None up to 923 K in rev-vdW-DF2 and optB88-vdW. With shared crowding, 673 K. The cycles already deposit from 423 K in optB88-vdW (solid C), and only the favouring of that solid keeps this from counting. How much of it would form wasn't calculated. For this halide the functionals may err downhill. rev-vdW-DF2's enthalpy of 1/4 [CuI]4(g) → Cu(s) + 1/2 I2(g) at 25 °C is 0.16 eV, 62% under ωB97M-V's 0.42 (which uses the metal's measured sublimation), and optB88-vdW's is near it. So their growth, above all by the precursor alone, may be false or begin too cold. Any metal from the precursor by itself grows at this compound face's rates, though it would soon cover the face, so such growth may be false. In rev-vdW-DF2 CuI's dose is over 10,000 times its vapour pressure at 50 to 175 °C, so it would probably just condense there. The model doesn't let it, so any growth there may be false. At 175 °C in optB88-vdW the cycles don't settle, but swing, and their mean is given. Such swings need the model's uniform layer, and may not be real. In rev-vdW-DF2 at 125 to 150 °C a dose converts or removes nearly all of the main solid in the one layer within reach, so with a deeper reach it might go on.", "r²SCAN+rVV10": 598.0, "RPBE": 373.0}]}, {"quantity": "the lowest temperature at which the precursor by itself goes on depositing its metal, or a carbide, nitride, oxide or phosphide of it, in K", "methods_and_checks": ["Our own mean-field simulations of thermal ALD on one face of the film, every 25 °C from 50 to 650 °C, with rate constants from plane-wave DFT: rev-vdW-DF2's structures and vibrations, and each functional's single points. Doses are 10 Pa of the precursor for 2 s and 100 Pa of each co-reactant for 10 s. optB88-vdW is close kin to rev-vdW-DF2, and RPBE has no dispersion, which can give a molecule a false barrier to landing. The model has only the film's own surface and buries free carbon only where a quantity says so, so it can miss the decomposition that ends a real window. It assumes that by-products never return, so that an uphill cycle can run, that a dose of Si or B limits itself, and that just one layer of a compound film can react in a cycle, and mixes freely. It also assumes that H and a co-reactant's own species don't crowd the precursor's, though in DFT's layers they do. Many windows rest on that, so a note gives rev-vdW-DF2's value with shared crowding where it differs. Each cycle has its own list of steps, whose choice can change a carbon-bearing precursor's growth hundreds of times, and decide whether there is any. A full layer can jam, since a step's products need their whole size in it, which can give a false lack of growth. Growth can be very sensitive to those sizes: making one residue 7% smaller cut one cycle's a hundredfold, and giving fragments that differ only in H their own sizes, in place of one, moved some onsets by over 200 K, in several functionals alike. Growth counts as the film's where it's near its composition, the precursor doesn't go on depositing with its residues, and no one foreign solid stays favoured, with over one atom a nm² of its foreign elements on the face, through all the doses (in unlimited growth, the precursor's) of the last cycle, or of most of the last ones where they swing. One usually is after some dose, so a real film may be impure. Growth doesn't count as self-limited where a longer dose of the precursor, or of a co-reactant with Al or Zn, was found to raise the deposit steeply, to several layers. All four functionals put every checked deposition from a halide, a carbonyl or RuO4 too far uphill, by about half of its enthalpy's mean size, so a lack of growth, or etching, may be false even where they agree. This model missed our pass mark against published processes (70% of each outcome right, and temperatures within 50 K, better than guessing their median and 75% in order). So did an earlier version, whose cases guided its changes. It ran at its own doses, on flat faces, and is fitted to no case, but wasn't built blind to any. Growth counted, self-limited or not, at any temperature that the paper tried, unless one foreign solid stayed favoured. The figures are rev-vdW-DF2's. Its new cases are too few for a pass. Of 6 processes that grew the metal, it grew it in 3, but all of those are just old cases with one more dose. In 6 that grew an oxide or a nitride, it grew no metal, but nothing else either. For 7 precursors, its temperatures of decomposition were a mean 219 K from the published ones (42% of the absolute temperature; +162 K with its sign), or 120 K (23%; +40 K) if their carbon can become graphite, against 85 K for guessing their median. Many of the published ones are only upper bounds, and one is disputed. On the old cases, which are no test of the changes, it grew the metal in 19 of the 24 that did (RPBE in 4, and rev-vdW-DF2 in 2 if every adsorbate crowds every other), and wrongly in 3 of the 11 that didn't. It was off by 78 K (16%; +58 K) in 18 lowest reported temperatures of growth, against 47 K for guessing, and by 267 K (50%; +255 K) in 8 of decomposition, or 126 K (24%; +37 K) with graphite, against 86 K. Temperatures outside 50 to 650 °C count as those ends, and without graphite 9 of the 15 precursors didn't decompose below 650 °C. Most of the processes that grew the metal burn the ligands of Ru, Rh or Ir, and none confirms the model's growth from a chloride, or of a silicide or an aluminide. The model also missed our pass mark on published processes for Co, Cu, Ni, Pt, W and four nitrides, with no silicide or aluminide among them. They were listed beforehand, but the model was then changed after runs on closely related cycles, and a few weren't calculated. In rev-vdW-DF2 it grew the metal in 13 of 15 that did (7 if every adsorbate crowds every other, and 4 in RPBE), though two of those were only a Cu precursor's own decomposition. The count stayed at 13 until more of nitrogen's steps were added, which made it 14, but that came after these results had been seen, so the gain is no test. It grew the metal in just 2 of 12 more that had been set aside as poorer tests. It grew a conducting nitride in 2 of 10 that did, and only from 450 °C. Of 28 that gave an oxide, another nitride or nothing, it wrongly grew the conductor in 11 (4 with that crowding), and nothing in 14. With O₂ or O₃ as the only co-reactant, all 12 processes of Co, Cu, Ni and W really gave oxides, but it gave the metal in 7. It was off by a mean 122 K (23% of the absolute temperature; +89 K with its sign) in 11 lowest reported temperatures of growth, most of all on the nitrides, against 79 K for guessing their median. In 11 temperatures of decomposition, many only bounds and none on Cu or Ni, it was off by 264 K (51%; +264 K), or 135 K (26%; +84 K) with graphite, against 66 K. Those figures count as 650 °C the 2 that didn't grow below that, and the 7 that didn't decompose (1 with graphite)."], "members": [{"member": "Cu(P(CH3)3)(acac)", "note": "No temperature can be given in rev-vdW-DF2, r²SCAN+rVV10 and optB88-vdW. Any metal from the precursor by itself grows at this compound face's rates, though it would soon cover the face, so such growth may be false. The precursor's carbon has no sink in the model's main runs, so any that stays shuts the face, and limits the growth by assumption. A lack of deposition by the precursor alone, or a window's upper end, is therefore no sign that it's stable. In the other limit, if its carbon can also become graphite with no barrier, which may be too easy, the precursor alone still stops up to 650 °C in rev-vdW-DF2. Other residues, or fragments that don't reach bare C, can still shut the face, so that is no sign of stability either. Near or below the simulated amounts of O*, DFT's layers rebuild the face or react, so their saturation is unsure, and a real face may go on reacting.", "RPBE": 898.0}, {"member": "Cu(P(CH3)3)Cp", "note": "No temperature can be given in rev-vdW-DF2, r²SCAN+rVV10, optB88-vdW and RPBE. As the precursor lands, a ligand already lets go of much of its hold on the metal, so its binding includes that, and its first barriers aren't those of the whole molecule. Whether a search finds such a form is partly chance, and can make similar precursors' binding differ by over 2 eV. The precursor's carbon has no sink in the model's main runs, so any that stays shuts the face, and limits the growth by assumption. A lack of deposition by the precursor alone, or a window's upper end, is therefore no sign that it's stable. In the other limit, if its carbon can also become graphite with no barrier, which may be too easy, the precursor alone first goes on depositing at 475 °C in rev-vdW-DF2. Only bare C atoms and chains become graphite, so any other fragments can jam the face, and delay that by over 100 K."}, {"member": "Cu(acac)2", "note": "No temperature can be given in rev-vdW-DF2, r²SCAN+rVV10 and optB88-vdW. Any metal from the precursor by itself grows at this compound face's rates, though it would soon cover the face, so such growth may be false. As the precursor lands, a ligand already lets go of much of its hold on the metal, so its binding includes that, and its first barriers aren't those of the whole molecule. Whether a search finds such a form is partly chance, and can make similar precursors' binding differ by over 2 eV. The precursor's carbon has no sink in the model's main runs, so any that stays shuts the face, and limits the growth by assumption. A lack of deposition by the precursor alone, or a window's upper end, is therefore no sign that it's stable. In the other limit, if its carbon can also become graphite with no barrier, which may be too easy, the precursor alone still stops up to 650 °C in rev-vdW-DF2. Other residues, or fragments that don't reach bare C, can still shut the face, so that is no sign of stability either. Near or below the simulated amounts of O*, DFT's layers rebuild the face or react, so their saturation is unsure, and a real face may go on reacting.", "RPBE": 923.0}, {"member": "Cu(dmap)2", "note": "With shared crowding, 548 K. Any metal from the precursor by itself grows at this compound face's rates, though it would soon cover the face, so such growth may be false. As the precursor lands, a ligand already lets go of much of its hold on the metal, so its binding includes that, and its first barriers aren't those of the whole molecule. Whether a search finds such a form is partly chance, and can make similar precursors' binding differ by over 2 eV. The precursor's carbon has no sink in the model's main runs, so any that stays shuts the face, and limits the growth by assumption. A lack of deposition by the precursor alone, or a window's upper end, is therefore no sign that it's stable. In the other limit, if its carbon can also become graphite with no barrier, which may be too easy, the precursor alone first goes on depositing at 175 °C in rev-vdW-DF2. Only bare C atoms and chains become graphite, so any other fragments can jam the face, and delay that by over 100 K. Near or below the simulated amounts of O*, DFT's layers rebuild the face or react, so their saturation is unsure, and a real face may go on reacting.", "rev-vdW-DF2": 448.0, "r²SCAN+rVV10": 473.0, "optB88-vdW": 473.0, "RPBE": 473.0}, {"member": "Cu(hfac)(cod)", "note": "No temperature can be given in rev-vdW-DF2, r²SCAN+rVV10, optB88-vdW and RPBE. As the precursor lands, a ligand already lets go of much of its hold on the metal, so its binding includes that, and its first barriers aren't those of the whole molecule. Whether a search finds such a form is partly chance, and can make similar precursors' binding differ by over 2 eV. The precursor's carbon has no sink in the model's main runs, so any that stays shuts the face, and limits the growth by assumption. A lack of deposition by the precursor alone, or a window's upper end, is therefore no sign that it's stable. In the other limit, if its carbon can also become graphite with no barrier, which may be too easy, the precursor alone still stops up to 650 °C in rev-vdW-DF2. Other residues, or fragments that don't reach bare C, can still shut the face, so that is no sign of stability either. Near or below the simulated amounts of F* and O*, DFT's layers rebuild the face or react, so their saturation is unsure, and a real face may go on reacting."}, {"member": "Cu(hfac)(vtms)", "note": "No temperature can be given in rev-vdW-DF2, r²SCAN+rVV10, optB88-vdW and RPBE. As the precursor lands, a ligand already lets go of much of its hold on the metal, so its binding includes that, and its first barriers aren't those of the whole molecule. Whether a search finds such a form is partly chance, and can make similar precursors' binding differ by over 2 eV. The precursor's carbon has no sink in the model's main runs, so any that stays shuts the face, and limits the growth by assumption. A lack of deposition by the precursor alone, or a window's upper end, is therefore no sign that it's stable. In the other limit, if its carbon can also become graphite with no barrier, which may be too easy, the precursor alone still stops up to 650 °C in rev-vdW-DF2. Other residues, or fragments that don't reach bare C, can still shut the face, so that is no sign of stability either. Near or below the simulated amounts of F* and O*, DFT's layers rebuild the face or react, so their saturation is unsure, and a real face may go on reacting."}, {"member": "Cu(hfac)2", "note": "No temperature can be given in rev-vdW-DF2, r²SCAN+rVV10, optB88-vdW and RPBE. As the precursor lands, a ligand already lets go of much of its hold on the metal, so its binding includes that, and its first barriers aren't those of the whole molecule. Whether a search finds such a form is partly chance, and can make similar precursors' binding differ by over 2 eV. The precursor's carbon has no sink in the model's main runs, so any that stays shuts the face, and limits the growth by assumption. A lack of deposition by the precursor alone, or a window's upper end, is therefore no sign that it's stable. In the other limit, if its carbon can also become graphite with no barrier, which may be too easy, the precursor alone still stops up to 650 °C in rev-vdW-DF2. Other residues, or fragments that don't reach bare C, can still shut the face, so that is no sign of stability either. Near or below the simulated amounts of F* and O*, DFT's layers rebuild the face or react, so their saturation is unsure, and a real face may go on reacting."}, {"member": "[Cu(Me-amd)]2", "note": "Any metal from the precursor by itself grows at this compound face's rates, though it would soon cover the face, so such growth may be false. As the precursor lands, a ligand already lets go of much of its hold on the metal, so its binding includes that, and its first barriers aren't those of the whole molecule. Whether a search finds such a form is partly chance, and can make similar precursors' binding differ by over 2 eV. The precursor's carbon has no sink in the model's main runs, so any that stays shuts the face, and limits the growth by assumption. A lack of deposition by the precursor alone, or a window's upper end, is therefore no sign that it's stable. In the other limit, if its carbon can also become graphite with no barrier, which may be too easy, the precursor alone first goes on depositing at 225 °C in rev-vdW-DF2. Only bare C atoms and chains become graphite, so any other fragments can jam the face, and delay that by over 100 K.", "rev-vdW-DF2": 498.0, "r²SCAN+rVV10": 548.0, "optB88-vdW": 498.0, "RPBE": 523.0}, {"member": "[Cu(iPr-amd)]2", "note": "Any metal from the precursor by itself grows at this compound face's rates, though it would soon cover the face, so such growth may be false. As the precursor lands, a ligand already lets go of much of its hold on the metal, so its binding includes that, and its first barriers aren't those of the whole molecule. Whether a search finds such a form is partly chance, and can make similar precursors' binding differ by over 2 eV. The precursor's carbon has no sink in the model's main runs, so any that stays shuts the face, and limits the growth by assumption. A lack of deposition by the precursor alone, or a window's upper end, is therefore no sign that it's stable. In the other limit, if its carbon can also become graphite with no barrier, which may be too easy, the precursor alone first goes on depositing at 525 °C in rev-vdW-DF2. Only bare C atoms and chains become graphite, so any other fragments can jam the face, and delay that by over 100 K.", "rev-vdW-DF2": 823.0, "r²SCAN+rVV10": 823.0, "optB88-vdW": 848.0, "RPBE": 723.0}, {"member": "[CuCl]3", "note": "None up to 923 K in RPBE. For this halide the functionals may err downhill. rev-vdW-DF2's enthalpy of 1/4 [CuCl]4(g) → Cu(s) + 1/2 Cl2(g) at 25 °C is 0.72 eV, 28% under ωB97M-V's 1.00 (which uses the metal's measured sublimation), and optB88-vdW's is near it. So their growth, above all by the precursor alone, may be false or begin too cold. Any metal from the precursor by itself grows at this compound face's rates, though it would soon cover the face, so such growth may be false. In rev-vdW-DF2 CuCl's dose is over 10,000 times its vapour pressure at 50 °C, so it would probably just condense there. The model doesn't let it, so any growth there may be false. Near or below the simulated amounts of Cl*, DFT's layers rebuild the face or react, so their saturation is unsure, and a real face may go on reacting.", "rev-vdW-DF2": 748.0, "r²SCAN+rVV10": 798.0, "optB88-vdW": 798.0}, {"member": "[CuI]3", "note": "For this halide the functionals may err downhill. rev-vdW-DF2's enthalpy of 1/4 [CuI]4(g) → Cu(s) + 1/2 I2(g) at 25 °C is 0.16 eV, 62% under ωB97M-V's 0.42 (which uses the metal's measured sublimation), and optB88-vdW's is near it. So their growth, above all by the precursor alone, may be false or begin too cold. Any metal from the precursor by itself grows at this compound face's rates, though it would soon cover the face, so such growth may be false. In rev-vdW-DF2 CuI's dose is over 10,000 times its vapour pressure at 50 to 175 °C, so it would probably just condense there. The model doesn't let it, so any growth there may be false.", "rev-vdW-DF2": 348.0, "r²SCAN+rVV10": 398.0, "optB88-vdW": 373.0, "RPBE": 498.0}], "agreement": {"all methods but RPBE": {"on_each_member's_sign": {"agree": 5, "disagree": 0}, "on_each_pair's_order": {"agree": 8, "disagree": 0, "too_close_to_tell": 2}}, "all methods": {"on_each_member's_sign": {"agree": 5, "disagree": 0}, "on_each_pair's_order": {"agree": 6, "disagree": 0, "too_close_to_tell": 4}}, "r²SCAN+rVV10 against rev-vdW-DF2": {"on_each_member's_sign": {"agree": 5, "disagree": 0}, "on_each_pair's_order": {"agree": 9, "disagree": 0, "too_close_to_tell": 1}, "mean_difference": 35.0, "mean_absolute_difference_as_percent_of_the_mean_size": 6.1, "mean_absolute_difference_in_changes_between_members_as_percent_of_their_mean_size": 10.0}, "optB88-vdW against rev-vdW-DF2": {"on_each_member's_sign": {"agree": 5, "disagree": 0}, "on_each_pair's_order": {"agree": 9, "disagree": 0, "too_close_to_tell": 1}, "mean_absolute_difference_as_percent_of_the_mean_size": 4.4, "mean_absolute_difference_in_changes_between_members_as_percent_of_their_mean_size": 8.0}, "RPBE against rev-vdW-DF2": {"on_each_member's_sign": {"agree": 4, "disagree": 0}, "on_each_pair's_order": {"agree": 4, "disagree": 0, "too_close_to_tell": 2}, "mean_absolute_difference_as_percent_of_the_mean_size": 14.2, "mean_absolute_difference_in_changes_between_members_as_percent_of_their_mean_size": 50.8}}}, {"quantity": "the lowest temperature at which one dose of the precursor by itself leaves a C atom a nm² in broken ligands, in K", "methods_and_checks": ["Our own mean-field simulations of thermal ALD on one face of the film, every 25 °C from 50 to 650 °C, with rate constants from plane-wave DFT: rev-vdW-DF2's structures and vibrations, and each functional's single points. Doses are 10 Pa of the precursor for 2 s and 100 Pa of each co-reactant for 10 s. optB88-vdW is close kin to rev-vdW-DF2, and RPBE has no dispersion, which can give a molecule a false barrier to landing. The model has only the film's own surface and buries free carbon only where a quantity says so, so it can miss the decomposition that ends a real window. It assumes that by-products never return, so that an uphill cycle can run, that a dose of Si or B limits itself, and that just one layer of a compound film can react in a cycle, and mixes freely. It also assumes that H and a co-reactant's own species don't crowd the precursor's, though in DFT's layers they do. Many windows rest on that, so a note gives rev-vdW-DF2's value with shared crowding where it differs. Each cycle has its own list of steps, whose choice can change a carbon-bearing precursor's growth hundreds of times, and decide whether there is any. A full layer can jam, since a step's products need their whole size in it, which can give a false lack of growth. Growth can be very sensitive to those sizes: making one residue 7% smaller cut one cycle's a hundredfold, and giving fragments that differ only in H their own sizes, in place of one, moved some onsets by over 200 K, in several functionals alike. Growth counts as the film's where it's near its composition, the precursor doesn't go on depositing with its residues, and no one foreign solid stays favoured, with over one atom a nm² of its foreign elements on the face, through all the doses (in unlimited growth, the precursor's) of the last cycle, or of most of the last ones where they swing. One usually is after some dose, so a real film may be impure. Growth doesn't count as self-limited where a longer dose of the precursor, or of a co-reactant with Al or Zn, was found to raise the deposit steeply, to several layers. All four functionals put every checked deposition from a halide, a carbonyl or RuO4 too far uphill, by about half of its enthalpy's mean size, so a lack of growth, or etching, may be false even where they agree. This model missed our pass mark against published processes (70% of each outcome right, and temperatures within 50 K, better than guessing their median and 75% in order). So did an earlier version, whose cases guided its changes. It ran at its own doses, on flat faces, and is fitted to no case, but wasn't built blind to any. Growth counted, self-limited or not, at any temperature that the paper tried, unless one foreign solid stayed favoured. The figures are rev-vdW-DF2's. Its new cases are too few for a pass. Of 6 processes that grew the metal, it grew it in 3, but all of those are just old cases with one more dose. In 6 that grew an oxide or a nitride, it grew no metal, but nothing else either. For 7 precursors, its temperatures of decomposition were a mean 219 K from the published ones (42% of the absolute temperature; +162 K with its sign), or 120 K (23%; +40 K) if their carbon can become graphite, against 85 K for guessing their median. Many of the published ones are only upper bounds, and one is disputed. On the old cases, which are no test of the changes, it grew the metal in 19 of the 24 that did (RPBE in 4, and rev-vdW-DF2 in 2 if every adsorbate crowds every other), and wrongly in 3 of the 11 that didn't. It was off by 78 K (16%; +58 K) in 18 lowest reported temperatures of growth, against 47 K for guessing, and by 267 K (50%; +255 K) in 8 of decomposition, or 126 K (24%; +37 K) with graphite, against 86 K. Temperatures outside 50 to 650 °C count as those ends, and without graphite 9 of the 15 precursors didn't decompose below 650 °C. Most of the processes that grew the metal burn the ligands of Ru, Rh or Ir, and none confirms the model's growth from a chloride, or of a silicide or an aluminide. The model also missed our pass mark on published processes for Co, Cu, Ni, Pt, W and four nitrides, with no silicide or aluminide among them. They were listed beforehand, but the model was then changed after runs on closely related cycles, and a few weren't calculated. In rev-vdW-DF2 it grew the metal in 13 of 15 that did (7 if every adsorbate crowds every other, and 4 in RPBE), though two of those were only a Cu precursor's own decomposition. The count stayed at 13 until more of nitrogen's steps were added, which made it 14, but that came after these results had been seen, so the gain is no test. It grew the metal in just 2 of 12 more that had been set aside as poorer tests. It grew a conducting nitride in 2 of 10 that did, and only from 450 °C. Of 28 that gave an oxide, another nitride or nothing, it wrongly grew the conductor in 11 (4 with that crowding), and nothing in 14. With O₂ or O₃ as the only co-reactant, all 12 processes of Co, Cu, Ni and W really gave oxides, but it gave the metal in 7. It was off by a mean 122 K (23% of the absolute temperature; +89 K with its sign) in 11 lowest reported temperatures of growth, most of all on the nitrides, against 79 K for guessing their median. In 11 temperatures of decomposition, many only bounds and none on Cu or Ni, it was off by 264 K (51%; +264 K), or 135 K (26%; +84 K) with graphite, against 66 K. Those figures count as 650 °C the 2 that didn't grow below that, and the 7 that didn't decompose (1 with graphite)."], "members": [{"member": "Cu(P(CH3)3)(acac)", "note": "Perhaps lower in rev-vdW-DF2, r²SCAN+rVV10, optB88-vdW and RPBE. Any metal from the precursor by itself grows at this compound face's rates, though it would soon cover the face, so such growth may be false. The precursor's carbon has no sink in the model's main runs, so any that stays shuts the face, and limits the growth by assumption. A lack of deposition by the precursor alone, or a window's upper end, is therefore no sign that it's stable. In the other limit, if its carbon can also become graphite with no barrier, which may be too easy, the precursor alone still stops up to 650 °C in rev-vdW-DF2. Other residues, or fragments that don't reach bare C, can still shut the face, so that is no sign of stability either. Near or below the simulated amounts of O*, DFT's layers rebuild the face or react, so their saturation is unsure, and a real face may go on reacting.", "rev-vdW-DF2": 323.0, "r²SCAN+rVV10": 323.0, "optB88-vdW": 323.0, "RPBE": 323.0}, {"member": "Cu(P(CH3)3)Cp", "note": "With shared crowding, 498 K. As the precursor lands, a ligand already lets go of much of its hold on the metal, so its binding includes that, and its first barriers aren't those of the whole molecule. Whether a search finds such a form is partly chance, and can make similar precursors' binding differ by over 2 eV. The precursor's carbon has no sink in the model's main runs, so any that stays shuts the face, and limits the growth by assumption. A lack of deposition by the precursor alone, or a window's upper end, is therefore no sign that it's stable. In the other limit, if its carbon can also become graphite with no barrier, which may be too easy, the precursor alone first goes on depositing at 475 °C in rev-vdW-DF2. Only bare C atoms and chains become graphite, so any other fragments can jam the face, and delay that by over 100 K.", "rev-vdW-DF2": 448.0, "r²SCAN+rVV10": 473.0, "optB88-vdW": 448.0, "RPBE": 448.0}, {"member": "Cu(acac)2", "note": "Perhaps lower in rev-vdW-DF2, r²SCAN+rVV10, optB88-vdW and RPBE. Any metal from the precursor by itself grows at this compound face's rates, though it would soon cover the face, so such growth may be false. As the precursor lands, a ligand already lets go of much of its hold on the metal, so its binding includes that, and its first barriers aren't those of the whole molecule. Whether a search finds such a form is partly chance, and can make similar precursors' binding differ by over 2 eV. The precursor's carbon has no sink in the model's main runs, so any that stays shuts the face, and limits the growth by assumption. A lack of deposition by the precursor alone, or a window's upper end, is therefore no sign that it's stable. In the other limit, if its carbon can also become graphite with no barrier, which may be too easy, the precursor alone still stops up to 650 °C in rev-vdW-DF2. Other residues, or fragments that don't reach bare C, can still shut the face, so that is no sign of stability either. Near or below the simulated amounts of O*, DFT's layers rebuild the face or react, so their saturation is unsure, and a real face may go on reacting.", "rev-vdW-DF2": 323.0, "r²SCAN+rVV10": 323.0, "optB88-vdW": 323.0, "RPBE": 323.0}, {"member": "Cu(dmap)2", "note": "None up to 923 K in RPBE. With shared crowding, 573 K. Any metal from the precursor by itself grows at this compound face's rates, though it would soon cover the face, so such growth may be false. As the precursor lands, a ligand already lets go of much of its hold on the metal, so its binding includes that, and its first barriers aren't those of the whole molecule. Whether a search finds such a form is partly chance, and can make similar precursors' binding differ by over 2 eV. The precursor's carbon has no sink in the model's main runs, so any that stays shuts the face, and limits the growth by assumption. A lack of deposition by the precursor alone, or a window's upper end, is therefore no sign that it's stable. In the other limit, if its carbon can also become graphite with no barrier, which may be too easy, the precursor alone first goes on depositing at 175 °C in rev-vdW-DF2. Only bare C atoms and chains become graphite, so any other fragments can jam the face, and delay that by over 100 K. Near or below the simulated amounts of O*, DFT's layers rebuild the face or react, so their saturation is unsure, and a real face may go on reacting.", "rev-vdW-DF2": 523.0, "r²SCAN+rVV10": 523.0, "optB88-vdW": 523.0}, {"member": "Cu(hfac)(cod)", "note": "Perhaps lower in rev-vdW-DF2, r²SCAN+rVV10, optB88-vdW and RPBE. As the precursor lands, a ligand already lets go of much of its hold on the metal, so its binding includes that, and its first barriers aren't those of the whole molecule. Whether a search finds such a form is partly chance, and can make similar precursors' binding differ by over 2 eV. The precursor's carbon has no sink in the model's main runs, so any that stays shuts the face, and limits the growth by assumption. A lack of deposition by the precursor alone, or a window's upper end, is therefore no sign that it's stable. In the other limit, if its carbon can also become graphite with no barrier, which may be too easy, the precursor alone still stops up to 650 °C in rev-vdW-DF2. Other residues, or fragments that don't reach bare C, can still shut the face, so that is no sign of stability either. Near or below the simulated amounts of F* and O*, DFT's layers rebuild the face or react, so their saturation is unsure, and a real face may go on reacting.", "rev-vdW-DF2": 323.0, "r²SCAN+rVV10": 323.0, "optB88-vdW": 323.0, "RPBE": 323.0}, {"member": "Cu(hfac)(vtms)", "note": "Perhaps lower in rev-vdW-DF2, r²SCAN+rVV10, optB88-vdW and RPBE. As the precursor lands, a ligand already lets go of much of its hold on the metal, so its binding includes that, and its first barriers aren't those of the whole molecule. Whether a search finds such a form is partly chance, and can make similar precursors' binding differ by over 2 eV. The precursor's carbon has no sink in the model's main runs, so any that stays shuts the face, and limits the growth by assumption. A lack of deposition by the precursor alone, or a window's upper end, is therefore no sign that it's stable. In the other limit, if its carbon can also become graphite with no barrier, which may be too easy, the precursor alone still stops up to 650 °C in rev-vdW-DF2. Other residues, or fragments that don't reach bare C, can still shut the face, so that is no sign of stability either. Near or below the simulated amounts of F* and O*, DFT's layers rebuild the face or react, so their saturation is unsure, and a real face may go on reacting.", "rev-vdW-DF2": 323.0, "r²SCAN+rVV10": 323.0, "optB88-vdW": 323.0, "RPBE": 323.0}, {"member": "Cu(hfac)2", "note": "Perhaps lower in rev-vdW-DF2, r²SCAN+rVV10, optB88-vdW and RPBE. As the precursor lands, a ligand already lets go of much of its hold on the metal, so its binding includes that, and its first barriers aren't those of the whole molecule. Whether a search finds such a form is partly chance, and can make similar precursors' binding differ by over 2 eV. The precursor's carbon has no sink in the model's main runs, so any that stays shuts the face, and limits the growth by assumption. A lack of deposition by the precursor alone, or a window's upper end, is therefore no sign that it's stable. In the other limit, if its carbon can also become graphite with no barrier, which may be too easy, the precursor alone still stops up to 650 °C in rev-vdW-DF2. Other residues, or fragments that don't reach bare C, can still shut the face, so that is no sign of stability either. Near or below the simulated amounts of F* and O*, DFT's layers rebuild the face or react, so their saturation is unsure, and a real face may go on reacting.", "rev-vdW-DF2": 323.0, "r²SCAN+rVV10": 323.0, "optB88-vdW": 323.0, "RPBE": 323.0}, {"member": "[Cu(Me-amd)]2", "note": "None up to 923 K in RPBE. With shared crowding, 498 K. Any metal from the precursor by itself grows at this compound face's rates, though it would soon cover the face, so such growth may be false. As the precursor lands, a ligand already lets go of much of its hold on the metal, so its binding includes that, and its first barriers aren't those of the whole molecule. Whether a search finds such a form is partly chance, and can make similar precursors' binding differ by over 2 eV. The precursor's carbon has no sink in the model's main runs, so any that stays shuts the face, and limits the growth by assumption. A lack of deposition by the precursor alone, or a window's upper end, is therefore no sign that it's stable. In the other limit, if its carbon can also become graphite with no barrier, which may be too easy, the precursor alone first goes on depositing at 225 °C in rev-vdW-DF2. Only bare C atoms and chains become graphite, so any other fragments can jam the face, and delay that by over 100 K.", "rev-vdW-DF2": 523.0, "r²SCAN+rVV10": 573.0, "optB88-vdW": 498.0}, {"member": "[Cu(iPr-amd)]2", "note": "Any metal from the precursor by itself grows at this compound face's rates, though it would soon cover the face, so such growth may be false. As the precursor lands, a ligand already lets go of much of its hold on the metal, so its binding includes that, and its first barriers aren't those of the whole molecule. Whether a search finds such a form is partly chance, and can make similar precursors' binding differ by over 2 eV. The precursor's carbon has no sink in the model's main runs, so any that stays shuts the face, and limits the growth by assumption. A lack of deposition by the precursor alone, or a window's upper end, is therefore no sign that it's stable. In the other limit, if its carbon can also become graphite with no barrier, which may be too easy, the precursor alone first goes on depositing at 525 °C in rev-vdW-DF2. Only bare C atoms and chains become graphite, so any other fragments can jam the face, and delay that by over 100 K.", "rev-vdW-DF2": 373.0, "r²SCAN+rVV10": 373.0, "optB88-vdW": 348.0, "RPBE": 498.0}], "agreement": {"all methods but RPBE": {"on_each_member's_sign": {"agree": 9, "disagree": 0}, "on_each_pair's_order": {"agree": 20, "disagree": 0, "too_close_to_tell": 16}}, "all methods": {"on_each_member's_sign": {"agree": 9, "disagree": 0}, "on_each_pair's_order": {"agree": 19, "disagree": 1, "too_close_to_tell": 16}}, "r²SCAN+rVV10 against rev-vdW-DF2": {"on_each_member's_sign": {"agree": 9, "disagree": 0}, "on_each_pair's_order": {"disagree": 0, "too_close_to_tell": 11}, "mean_difference": 8.33, "mean_absolute_difference_as_percent_of_the_mean_size": 2.2, "mean_absolute_difference_in_changes_between_members_as_percent_of_their_mean_size": 16.2}, "optB88-vdW against rev-vdW-DF2": {"on_each_member's_sign": {"agree": 9, "disagree": 0}, "on_each_pair's_order": {"agree": 20, "disagree": 0, "too_close_to_tell": 16}, "mean_difference": -5.56, "mean_absolute_difference_as_percent_of_the_mean_size": 1.4, "mean_absolute_difference_in_changes_between_members_as_percent_of_their_mean_size": 10.3}, "RPBE against rev-vdW-DF2": {"on_each_member's_sign": {"agree": 7, "disagree": 0}, "on_each_pair's_order": {"agree": 10, "disagree": 1, "too_close_to_tell": 10}, "mean_difference": 17.9, "mean_absolute_difference_as_percent_of_the_mean_size": 5.1, "mean_absolute_difference_in_changes_between_members_as_percent_of_their_mean_size": 78.9}}}, {"quantity": "the lowest temperature at which the precursor by itself goes on depositing if its carbon can also become graphite with no barrier, in K", "methods_and_checks": ["Our own mean-field simulations of thermal ALD on one face of the film, every 25 °C from 50 to 650 °C, with rate constants from plane-wave DFT: rev-vdW-DF2's structures and vibrations, and each functional's single points. Doses are 10 Pa of the precursor for 2 s and 100 Pa of each co-reactant for 10 s. optB88-vdW is close kin to rev-vdW-DF2, and RPBE has no dispersion, which can give a molecule a false barrier to landing. The model has only the film's own surface and buries free carbon only where a quantity says so, so it can miss the decomposition that ends a real window. It assumes that by-products never return, so that an uphill cycle can run, that a dose of Si or B limits itself, and that just one layer of a compound film can react in a cycle, and mixes freely. It also assumes that H and a co-reactant's own species don't crowd the precursor's, though in DFT's layers they do. Many windows rest on that, so a note gives rev-vdW-DF2's value with shared crowding where it differs. Each cycle has its own list of steps, whose choice can change a carbon-bearing precursor's growth hundreds of times, and decide whether there is any. A full layer can jam, since a step's products need their whole size in it, which can give a false lack of growth. Growth can be very sensitive to those sizes: making one residue 7% smaller cut one cycle's a hundredfold, and giving fragments that differ only in H their own sizes, in place of one, moved some onsets by over 200 K, in several functionals alike. Growth counts as the film's where it's near its composition, the precursor doesn't go on depositing with its residues, and no one foreign solid stays favoured, with over one atom a nm² of its foreign elements on the face, through all the doses (in unlimited growth, the precursor's) of the last cycle, or of most of the last ones where they swing. One usually is after some dose, so a real film may be impure. Growth doesn't count as self-limited where a longer dose of the precursor, or of a co-reactant with Al or Zn, was found to raise the deposit steeply, to several layers. All four functionals put every checked deposition from a halide, a carbonyl or RuO4 too far uphill, by about half of its enthalpy's mean size, so a lack of growth, or etching, may be false even where they agree. This model missed our pass mark against published processes (70% of each outcome right, and temperatures within 50 K, better than guessing their median and 75% in order). So did an earlier version, whose cases guided its changes. It ran at its own doses, on flat faces, and is fitted to no case, but wasn't built blind to any. Growth counted, self-limited or not, at any temperature that the paper tried, unless one foreign solid stayed favoured. The figures are rev-vdW-DF2's. Its new cases are too few for a pass. Of 6 processes that grew the metal, it grew it in 3, but all of those are just old cases with one more dose. In 6 that grew an oxide or a nitride, it grew no metal, but nothing else either. For 7 precursors, its temperatures of decomposition were a mean 219 K from the published ones (42% of the absolute temperature; +162 K with its sign), or 120 K (23%; +40 K) if their carbon can become graphite, against 85 K for guessing their median. Many of the published ones are only upper bounds, and one is disputed. On the old cases, which are no test of the changes, it grew the metal in 19 of the 24 that did (RPBE in 4, and rev-vdW-DF2 in 2 if every adsorbate crowds every other), and wrongly in 3 of the 11 that didn't. It was off by 78 K (16%; +58 K) in 18 lowest reported temperatures of growth, against 47 K for guessing, and by 267 K (50%; +255 K) in 8 of decomposition, or 126 K (24%; +37 K) with graphite, against 86 K. Temperatures outside 50 to 650 °C count as those ends, and without graphite 9 of the 15 precursors didn't decompose below 650 °C. Most of the processes that grew the metal burn the ligands of Ru, Rh or Ir, and none confirms the model's growth from a chloride, or of a silicide or an aluminide. The model also missed our pass mark on published processes for Co, Cu, Ni, Pt, W and four nitrides, with no silicide or aluminide among them. They were listed beforehand, but the model was then changed after runs on closely related cycles, and a few weren't calculated. In rev-vdW-DF2 it grew the metal in 13 of 15 that did (7 if every adsorbate crowds every other, and 4 in RPBE), though two of those were only a Cu precursor's own decomposition. The count stayed at 13 until more of nitrogen's steps were added, which made it 14, but that came after these results had been seen, so the gain is no test. It grew the metal in just 2 of 12 more that had been set aside as poorer tests. It grew a conducting nitride in 2 of 10 that did, and only from 450 °C. Of 28 that gave an oxide, another nitride or nothing, it wrongly grew the conductor in 11 (4 with that crowding), and nothing in 14. With O₂ or O₃ as the only co-reactant, all 12 processes of Co, Cu, Ni and W really gave oxides, but it gave the metal in 7. It was off by a mean 122 K (23% of the absolute temperature; +89 K with its sign) in 11 lowest reported temperatures of growth, most of all on the nitrides, against 79 K for guessing their median. In 11 temperatures of decomposition, many only bounds and none on Cu or Ni, it was off by 264 K (51%; +264 K), or 135 K (26%; +84 K) with graphite, against 66 K. Those figures count as 650 °C the 2 that didn't grow below that, and the 7 that didn't decompose (1 with graphite)."], "members": [{"member": "Cu(P(CH3)3)(acac)", "note": "No temperature can be given in rev-vdW-DF2, r²SCAN+rVV10, optB88-vdW and RPBE. Any metal from the precursor by itself grows at this compound face's rates, though it would soon cover the face, so such growth may be false. The precursor's carbon has no sink in the model's main runs, so any that stays shuts the face, and limits the growth by assumption. A lack of deposition by the precursor alone, or a window's upper end, is therefore no sign that it's stable. In the other limit, if its carbon can also become graphite with no barrier, which may be too easy, the precursor alone still stops up to 650 °C in rev-vdW-DF2. Other residues, or fragments that don't reach bare C, can still shut the face, so that is no sign of stability either. Near or below the simulated amounts of O*, DFT's layers rebuild the face or react, so their saturation is unsure, and a real face may go on reacting."}, {"member": "Cu(P(CH3)3)Cp", "note": "With shared crowding, 773 K. As the precursor lands, a ligand already lets go of much of its hold on the metal, so its binding includes that, and its first barriers aren't those of the whole molecule. Whether a search finds such a form is partly chance, and can make similar precursors' binding differ by over 2 eV. The precursor's carbon has no sink in the model's main runs, so any that stays shuts the face, and limits the growth by assumption. A lack of deposition by the precursor alone, or a window's upper end, is therefore no sign that it's stable. In the other limit, if its carbon can also become graphite with no barrier, which may be too easy, the precursor alone first goes on depositing at 475 °C in rev-vdW-DF2. Only bare C atoms and chains become graphite, so any other fragments can jam the face, and delay that by over 100 K.", "rev-vdW-DF2": 748.0, "r²SCAN+rVV10": 773.0, "optB88-vdW": 748.0, "RPBE": 798.0}, {"member": "Cu(acac)2", "note": "No temperature can be given in rev-vdW-DF2, r²SCAN+rVV10, optB88-vdW and RPBE. Any metal from the precursor by itself grows at this compound face's rates, though it would soon cover the face, so such growth may be false. As the precursor lands, a ligand already lets go of much of its hold on the metal, so its binding includes that, and its first barriers aren't those of the whole molecule. Whether a search finds such a form is partly chance, and can make similar precursors' binding differ by over 2 eV. The precursor's carbon has no sink in the model's main runs, so any that stays shuts the face, and limits the growth by assumption. A lack of deposition by the precursor alone, or a window's upper end, is therefore no sign that it's stable. In the other limit, if its carbon can also become graphite with no barrier, which may be too easy, the precursor alone still stops up to 650 °C in rev-vdW-DF2. Other residues, or fragments that don't reach bare C, can still shut the face, so that is no sign of stability either. Near or below the simulated amounts of O*, DFT's layers rebuild the face or react, so their saturation is unsure, and a real face may go on reacting."}, {"member": "Cu(dmap)2", "note": "With shared crowding, 548 K. Any metal from the precursor by itself grows at this compound face's rates, though it would soon cover the face, so such growth may be false. As the precursor lands, a ligand already lets go of much of its hold on the metal, so its binding includes that, and its first barriers aren't those of the whole molecule. Whether a search finds such a form is partly chance, and can make similar precursors' binding differ by over 2 eV. The precursor's carbon has no sink in the model's main runs, so any that stays shuts the face, and limits the growth by assumption. A lack of deposition by the precursor alone, or a window's upper end, is therefore no sign that it's stable. In the other limit, if its carbon can also become graphite with no barrier, which may be too easy, the precursor alone first goes on depositing at 175 °C in rev-vdW-DF2. Only bare C atoms and chains become graphite, so any other fragments can jam the face, and delay that by over 100 K. Near or below the simulated amounts of O*, DFT's layers rebuild the face or react, so their saturation is unsure, and a real face may go on reacting.", "rev-vdW-DF2": 448.0, "r²SCAN+rVV10": 473.0, "optB88-vdW": 473.0, "RPBE": 473.0}, {"member": "Cu(hfac)(cod)", "note": "No temperature can be given in rev-vdW-DF2, r²SCAN+rVV10, optB88-vdW and RPBE. As the precursor lands, a ligand already lets go of much of its hold on the metal, so its binding includes that, and its first barriers aren't those of the whole molecule. Whether a search finds such a form is partly chance, and can make similar precursors' binding differ by over 2 eV. The precursor's carbon has no sink in the model's main runs, so any that stays shuts the face, and limits the growth by assumption. A lack of deposition by the precursor alone, or a window's upper end, is therefore no sign that it's stable. In the other limit, if its carbon can also become graphite with no barrier, which may be too easy, the precursor alone still stops up to 650 °C in rev-vdW-DF2. Other residues, or fragments that don't reach bare C, can still shut the face, so that is no sign of stability either. Near or below the simulated amounts of F* and O*, DFT's layers rebuild the face or react, so their saturation is unsure, and a real face may go on reacting."}, {"member": "Cu(hfac)(vtms)", "note": "No temperature can be given in rev-vdW-DF2, r²SCAN+rVV10, optB88-vdW and RPBE. As the precursor lands, a ligand already lets go of much of its hold on the metal, so its binding includes that, and its first barriers aren't those of the whole molecule. Whether a search finds such a form is partly chance, and can make similar precursors' binding differ by over 2 eV. The precursor's carbon has no sink in the model's main runs, so any that stays shuts the face, and limits the growth by assumption. A lack of deposition by the precursor alone, or a window's upper end, is therefore no sign that it's stable. In the other limit, if its carbon can also become graphite with no barrier, which may be too easy, the precursor alone still stops up to 650 °C in rev-vdW-DF2. Other residues, or fragments that don't reach bare C, can still shut the face, so that is no sign of stability either. Near or below the simulated amounts of F* and O*, DFT's layers rebuild the face or react, so their saturation is unsure, and a real face may go on reacting."}, {"member": "Cu(hfac)2", "note": "No temperature can be given in rev-vdW-DF2, r²SCAN+rVV10, optB88-vdW and RPBE. As the precursor lands, a ligand already lets go of much of its hold on the metal, so its binding includes that, and its first barriers aren't those of the whole molecule. Whether a search finds such a form is partly chance, and can make similar precursors' binding differ by over 2 eV. The precursor's carbon has no sink in the model's main runs, so any that stays shuts the face, and limits the growth by assumption. A lack of deposition by the precursor alone, or a window's upper end, is therefore no sign that it's stable. In the other limit, if its carbon can also become graphite with no barrier, which may be too easy, the precursor alone still stops up to 650 °C in rev-vdW-DF2. Other residues, or fragments that don't reach bare C, can still shut the face, so that is no sign of stability either. Near or below the simulated amounts of F* and O*, DFT's layers rebuild the face or react, so their saturation is unsure, and a real face may go on reacting."}, {"member": "[Cu(Me-amd)]2", "note": "Any metal from the precursor by itself grows at this compound face's rates, though it would soon cover the face, so such growth may be false. As the precursor lands, a ligand already lets go of much of its hold on the metal, so its binding includes that, and its first barriers aren't those of the whole molecule. Whether a search finds such a form is partly chance, and can make similar precursors' binding differ by over 2 eV. The precursor's carbon has no sink in the model's main runs, so any that stays shuts the face, and limits the growth by assumption. A lack of deposition by the precursor alone, or a window's upper end, is therefore no sign that it's stable. In the other limit, if its carbon can also become graphite with no barrier, which may be too easy, the precursor alone first goes on depositing at 225 °C in rev-vdW-DF2. Only bare C atoms and chains become graphite, so any other fragments can jam the face, and delay that by over 100 K.", "rev-vdW-DF2": 498.0, "r²SCAN+rVV10": 548.0, "optB88-vdW": 498.0, "RPBE": 523.0}, {"member": "[Cu(iPr-amd)]2", "note": "With shared crowding, 823 K. Any metal from the precursor by itself grows at this compound face's rates, though it would soon cover the face, so such growth may be false. As the precursor lands, a ligand already lets go of much of its hold on the metal, so its binding includes that, and its first barriers aren't those of the whole molecule. Whether a search finds such a form is partly chance, and can make similar precursors' binding differ by over 2 eV. The precursor's carbon has no sink in the model's main runs, so any that stays shuts the face, and limits the growth by assumption. A lack of deposition by the precursor alone, or a window's upper end, is therefore no sign that it's stable. In the other limit, if its carbon can also become graphite with no barrier, which may be too easy, the precursor alone first goes on depositing at 525 °C in rev-vdW-DF2. Only bare C atoms and chains become graphite, so any other fragments can jam the face, and delay that by over 100 K.", "rev-vdW-DF2": 798.0, "r²SCAN+rVV10": 823.0, "optB88-vdW": 773.0, "RPBE": 723.0}], "agreement": {"all methods but RPBE": {"on_each_member's_sign": {"agree": 4, "disagree": 0}, "on_each_pair's_order": {"agree": 4, "disagree": 0, "too_close_to_tell": 2}}, "all methods": {"on_each_member's_sign": {"agree": 4, "disagree": 0}, "on_each_pair's_order": {"agree": 4, "disagree": 1, "too_close_to_tell": 1}}, "r²SCAN+rVV10 against rev-vdW-DF2": {"on_each_member's_sign": {"agree": 4, "disagree": 0}, "on_each_pair's_order": {"agree": 6, "disagree": 0}, "mean_difference": 31.2, "mean_absolute_difference_as_percent_of_the_mean_size": 5.0, "mean_absolute_difference_in_changes_between_members_as_percent_of_their_mean_size": 5.8}, "optB88-vdW against rev-vdW-DF2": {"on_each_member's_sign": {"agree": 4, "disagree": 0}, "on_each_pair's_order": {"agree": 4, "disagree": 0, "too_close_to_tell": 2}, "mean_difference": 0.0, "mean_absolute_difference_as_percent_of_the_mean_size": 2.0, "mean_absolute_difference_in_changes_between_members_as_percent_of_their_mean_size": 11.5}, "RPBE against rev-vdW-DF2": {"on_each_member's_sign": {"agree": 4, "disagree": 0}, "on_each_pair's_order": {"agree": 5, "disagree": 1}, "mean_difference": 6.25, "mean_absolute_difference_as_percent_of_the_mean_size": 7.0, "mean_absolute_difference_in_changes_between_members_as_percent_of_their_mean_size": 28.8}}}, {"quantity": "the width of the film's window of self-limited growth up to 400 °C, in K (25 for each temperature in it)", "methods_and_checks": ["Our own mean-field simulations of thermal ALD on one face of the film, every 25 °C from 50 to 650 °C, with rate constants from plane-wave DFT: rev-vdW-DF2's structures and vibrations, and each functional's single points. Doses are 10 Pa of the precursor for 2 s and 100 Pa of each co-reactant for 10 s. optB88-vdW is close kin to rev-vdW-DF2, and RPBE has no dispersion, which can give a molecule a false barrier to landing. The model has only the film's own surface and buries free carbon only where a quantity says so, so it can miss the decomposition that ends a real window. It assumes that by-products never return, so that an uphill cycle can run, that a dose of Si or B limits itself, and that just one layer of a compound film can react in a cycle, and mixes freely. It also assumes that H and a co-reactant's own species don't crowd the precursor's, though in DFT's layers they do. Many windows rest on that, so a note gives rev-vdW-DF2's value with shared crowding where it differs. Each cycle has its own list of steps, whose choice can change a carbon-bearing precursor's growth hundreds of times, and decide whether there is any. A full layer can jam, since a step's products need their whole size in it, which can give a false lack of growth. Growth can be very sensitive to those sizes: making one residue 7% smaller cut one cycle's a hundredfold, and giving fragments that differ only in H their own sizes, in place of one, moved some onsets by over 200 K, in several functionals alike. Growth counts as the film's where it's near its composition, the precursor doesn't go on depositing with its residues, and no one foreign solid stays favoured, with over one atom a nm² of its foreign elements on the face, through all the doses (in unlimited growth, the precursor's) of the last cycle, or of most of the last ones where they swing. One usually is after some dose, so a real film may be impure. Growth doesn't count as self-limited where a longer dose of the precursor, or of a co-reactant with Al or Zn, was found to raise the deposit steeply, to several layers. All four functionals put every checked deposition from a halide, a carbonyl or RuO4 too far uphill, by about half of its enthalpy's mean size, so a lack of growth, or etching, may be false even where they agree. This model missed our pass mark against published processes (70% of each outcome right, and temperatures within 50 K, better than guessing their median and 75% in order). So did an earlier version, whose cases guided its changes. It ran at its own doses, on flat faces, and is fitted to no case, but wasn't built blind to any. Growth counted, self-limited or not, at any temperature that the paper tried, unless one foreign solid stayed favoured. The figures are rev-vdW-DF2's. Its new cases are too few for a pass. Of 6 processes that grew the metal, it grew it in 3, but all of those are just old cases with one more dose. In 6 that grew an oxide or a nitride, it grew no metal, but nothing else either. For 7 precursors, its temperatures of decomposition were a mean 219 K from the published ones (42% of the absolute temperature; +162 K with its sign), or 120 K (23%; +40 K) if their carbon can become graphite, against 85 K for guessing their median. Many of the published ones are only upper bounds, and one is disputed. On the old cases, which are no test of the changes, it grew the metal in 19 of the 24 that did (RPBE in 4, and rev-vdW-DF2 in 2 if every adsorbate crowds every other), and wrongly in 3 of the 11 that didn't. It was off by 78 K (16%; +58 K) in 18 lowest reported temperatures of growth, against 47 K for guessing, and by 267 K (50%; +255 K) in 8 of decomposition, or 126 K (24%; +37 K) with graphite, against 86 K. Temperatures outside 50 to 650 °C count as those ends, and without graphite 9 of the 15 precursors didn't decompose below 650 °C. Most of the processes that grew the metal burn the ligands of Ru, Rh or Ir, and none confirms the model's growth from a chloride, or of a silicide or an aluminide. The model also missed our pass mark on published processes for Co, Cu, Ni, Pt, W and four nitrides, with no silicide or aluminide among them. They were listed beforehand, but the model was then changed after runs on closely related cycles, and a few weren't calculated. In rev-vdW-DF2 it grew the metal in 13 of 15 that did (7 if every adsorbate crowds every other, and 4 in RPBE), though two of those were only a Cu precursor's own decomposition. The count stayed at 13 until more of nitrogen's steps were added, which made it 14, but that came after these results had been seen, so the gain is no test. It grew the metal in just 2 of 12 more that had been set aside as poorer tests. It grew a conducting nitride in 2 of 10 that did, and only from 450 °C. Of 28 that gave an oxide, another nitride or nothing, it wrongly grew the conductor in 11 (4 with that crowding), and nothing in 14. With O₂ or O₃ as the only co-reactant, all 12 processes of Co, Cu, Ni and W really gave oxides, but it gave the metal in 7. It was off by a mean 122 K (23% of the absolute temperature; +89 K with its sign) in 11 lowest reported temperatures of growth, most of all on the nitrides, against 79 K for guessing their median. In 11 temperatures of decomposition, many only bounds and none on Cu or Ni, it was off by 264 K (51%; +264 K), or 135 K (26%; +84 K) with graphite, against 66 K. Those figures count as 650 °C the 2 that didn't grow below that, and the 7 that didn't decompose (1 with graphite)."], "members": [{"member": "Cu(P(CH3)3)(acac)", "note": "Any metal from the precursor by itself grows at this compound face's rates, though it would soon cover the face, so such growth may be false. The precursor's carbon has no sink in the model's main runs, so any that stays shuts the face, and limits the growth by assumption. A lack of deposition by the precursor alone, or a window's upper end, is therefore no sign that it's stable. In the other limit, if its carbon can also become graphite with no barrier, which may be too easy, the precursor alone still stops up to 650 °C in rev-vdW-DF2. Other residues, or fragments that don't reach bare C, can still shut the face, so that is no sign of stability either. At 200 °C in rev-vdW-DF2, where no growth is given, Cu starts to deposit within 200 more cycles, though perhaps not as the pure film. A functional was run so long at one temperature at most, so growth may start late at others too. Near or below the simulated amounts of O*, DFT's layers rebuild the face or react, so their saturation is unsure, and a real face may go on reacting.", "rev-vdW-DF2": 0.0, "r²SCAN+rVV10": 0.0, "optB88-vdW": 0.0, "RPBE": 0.0}, {"member": "Cu(P(CH3)3)Cp", "note": "As the precursor lands, a ligand already lets go of much of its hold on the metal, so its binding includes that, and its first barriers aren't those of the whole molecule. Whether a search finds such a form is partly chance, and can make similar precursors' binding differ by over 2 eV. The precursor's carbon has no sink in the model's main runs, so any that stays shuts the face, and limits the growth by assumption. A lack of deposition by the precursor alone, or a window's upper end, is therefore no sign that it's stable. In the other limit, if its carbon can also become graphite with no barrier, which may be too easy, the precursor alone first goes on depositing at 475 °C in rev-vdW-DF2. Only bare C atoms and chains become graphite, so any other fragments can jam the face, and delay that by over 100 K. In rev-vdW-DF2 at 125 to 400 °C a dose converts or removes nearly all of the main solid in the one layer within reach, so with a deeper reach it might go on.", "rev-vdW-DF2": 0.0, "r²SCAN+rVV10": 0.0, "optB88-vdW": 0.0}, {"member": "Cu(acac)2", "note": "Any metal from the precursor by itself grows at this compound face's rates, though it would soon cover the face, so such growth may be false. As the precursor lands, a ligand already lets go of much of its hold on the metal, so its binding includes that, and its first barriers aren't those of the whole molecule. Whether a search finds such a form is partly chance, and can make similar precursors' binding differ by over 2 eV. The precursor's carbon has no sink in the model's main runs, so any that stays shuts the face, and limits the growth by assumption. A lack of deposition by the precursor alone, or a window's upper end, is therefore no sign that it's stable. In the other limit, if its carbon can also become graphite with no barrier, which may be too easy, the precursor alone still stops up to 650 °C in rev-vdW-DF2. Other residues, or fragments that don't reach bare C, can still shut the face, so that is no sign of stability either. At 275 °C in r²SCAN+rVV10 the cycles don't settle, but swing, and their mean is given. Such swings need the model's uniform layer, and may not be real. Near or below the simulated amounts of O*, DFT's layers rebuild the face or react, so their saturation is unsure, and a real face may go on reacting.", "rev-vdW-DF2": 0.0, "r²SCAN+rVV10": 0.0, "optB88-vdW": 0.0, "RPBE": 0.0}, {"member": "Cu(dmap)2", "note": "Any metal from the precursor by itself grows at this compound face's rates, though it would soon cover the face, so such growth may be false. As the precursor lands, a ligand already lets go of much of its hold on the metal, so its binding includes that, and its first barriers aren't those of the whole molecule. Whether a search finds such a form is partly chance, and can make similar precursors' binding differ by over 2 eV. The precursor's carbon has no sink in the model's main runs, so any that stays shuts the face, and limits the growth by assumption. A lack of deposition by the precursor alone, or a window's upper end, is therefore no sign that it's stable. In the other limit, if its carbon can also become graphite with no barrier, which may be too easy, the precursor alone first goes on depositing at 175 °C in rev-vdW-DF2. Only bare C atoms and chains become graphite, so any other fragments can jam the face, and delay that by over 100 K. At 125 to 200 °C in rev-vdW-DF2; 125 to 200 °C in optB88-vdW; 175 °C in RPBE the cycles don't settle, but swing, and their mean is given. Such swings need the model's uniform layer, and may not be real. In rev-vdW-DF2 at 150 to 175, 250 to 275 and 400 °C a dose converts or removes nearly all of the main solid in the one layer within reach, so with a deeper reach it might go on. Near or below the simulated amounts of O*, DFT's layers rebuild the face or react, so their saturation is unsure, and a real face may go on reacting.", "rev-vdW-DF2": 0.0, "r²SCAN+rVV10": 0.0, "optB88-vdW": 0.0, "RPBE": 0.0}, {"member": "Cu(hfac)(cod)", "note": "As the precursor lands, a ligand already lets go of much of its hold on the metal, so its binding includes that, and its first barriers aren't those of the whole molecule. Whether a search finds such a form is partly chance, and can make similar precursors' binding differ by over 2 eV. The precursor's carbon has no sink in the model's main runs, so any that stays shuts the face, and limits the growth by assumption. A lack of deposition by the precursor alone, or a window's upper end, is therefore no sign that it's stable. In the other limit, if its carbon can also become graphite with no barrier, which may be too easy, the precursor alone still stops up to 650 °C in rev-vdW-DF2. Other residues, or fragments that don't reach bare C, can still shut the face, so that is no sign of stability either. Near or below the simulated amounts of F* and O*, DFT's layers rebuild the face or react, so their saturation is unsure, and a real face may go on reacting.", "rev-vdW-DF2": 0.0, "r²SCAN+rVV10": 0.0, "optB88-vdW": 0.0, "RPBE": 0.0}, {"member": "Cu(hfac)(vtms)", "note": "As the precursor lands, a ligand already lets go of much of its hold on the metal, so its binding includes that, and its first barriers aren't those of the whole molecule. Whether a search finds such a form is partly chance, and can make similar precursors' binding differ by over 2 eV. The precursor's carbon has no sink in the model's main runs, so any that stays shuts the face, and limits the growth by assumption. A lack of deposition by the precursor alone, or a window's upper end, is therefore no sign that it's stable. In the other limit, if its carbon can also become graphite with no barrier, which may be too easy, the precursor alone still stops up to 650 °C in rev-vdW-DF2. Other residues, or fragments that don't reach bare C, can still shut the face, so that is no sign of stability either. Near or below the simulated amounts of F* and O*, DFT's layers rebuild the face or react, so their saturation is unsure, and a real face may go on reacting.", "rev-vdW-DF2": 0.0, "r²SCAN+rVV10": 0.0, "optB88-vdW": 0.0, "RPBE": 0.0}, {"member": "Cu(hfac)2", "note": "As the precursor lands, a ligand already lets go of much of its hold on the metal, so its binding includes that, and its first barriers aren't those of the whole molecule. Whether a search finds such a form is partly chance, and can make similar precursors' binding differ by over 2 eV. The precursor's carbon has no sink in the model's main runs, so any that stays shuts the face, and limits the growth by assumption. A lack of deposition by the precursor alone, or a window's upper end, is therefore no sign that it's stable. In the other limit, if its carbon can also become graphite with no barrier, which may be too easy, the precursor alone still stops up to 650 °C in rev-vdW-DF2. Other residues, or fragments that don't reach bare C, can still shut the face, so that is no sign of stability either. Near or below the simulated amounts of F* and O*, DFT's layers rebuild the face or react, so their saturation is unsure, and a real face may go on reacting.", "rev-vdW-DF2": 0.0, "r²SCAN+rVV10": 0.0, "optB88-vdW": 0.0, "RPBE": 0.0}, {"member": "[Cu(Me-amd)]2", "note": "Any metal from the precursor by itself grows at this compound face's rates, though it would soon cover the face, so such growth may be false. As the precursor lands, a ligand already lets go of much of its hold on the metal, so its binding includes that, and its first barriers aren't those of the whole molecule. Whether a search finds such a form is partly chance, and can make similar precursors' binding differ by over 2 eV. The precursor's carbon has no sink in the model's main runs, so any that stays shuts the face, and limits the growth by assumption. A lack of deposition by the precursor alone, or a window's upper end, is therefore no sign that it's stable. In the other limit, if its carbon can also become graphite with no barrier, which may be too easy, the precursor alone first goes on depositing at 225 °C in rev-vdW-DF2. Only bare C atoms and chains become graphite, so any other fragments can jam the face, and delay that by over 100 K. In rev-vdW-DF2 at 150 and 275 to 400 °C a dose converts or removes nearly all of the main solid in the one layer within reach, so with a deeper reach it might go on.", "rev-vdW-DF2": 0.0, "r²SCAN+rVV10": 0.0, "optB88-vdW": 0.0, "RPBE": 0.0}, {"member": "[Cu(iPr-amd)]2", "note": "Any metal from the precursor by itself grows at this compound face's rates, though it would soon cover the face, so such growth may be false. As the precursor lands, a ligand already lets go of much of its hold on the metal, so its binding includes that, and its first barriers aren't those of the whole molecule. Whether a search finds such a form is partly chance, and can make similar precursors' binding differ by over 2 eV. The precursor's carbon has no sink in the model's main runs, so any that stays shuts the face, and limits the growth by assumption. A lack of deposition by the precursor alone, or a window's upper end, is therefore no sign that it's stable. In the other limit, if its carbon can also become graphite with no barrier, which may be too easy, the precursor alone first goes on depositing at 525 °C in rev-vdW-DF2. Only bare C atoms and chains become graphite, so any other fragments can jam the face, and delay that by over 100 K. In rev-vdW-DF2 at 350 to 400 °C a dose converts or removes nearly all of the main solid in the one layer within reach, so with a deeper reach it might go on.", "rev-vdW-DF2": 0.0, "r²SCAN+rVV10": 0.0, "optB88-vdW": 0.0, "RPBE": 0.0}, {"member": "[CuCl]3", "note": "For this halide the functionals may err downhill. rev-vdW-DF2's enthalpy of 1/4 [CuCl]4(g) → Cu(s) + 1/2 Cl2(g) at 25 °C is 0.72 eV, 28% under ωB97M-V's 1.00 (which uses the metal's measured sublimation), and optB88-vdW's is near it. So their growth, above all by the precursor alone, may be false or begin too cold. Any metal from the precursor by itself grows at this compound face's rates, though it would soon cover the face, so such growth may be false. In rev-vdW-DF2 CuCl's dose is over 10,000 times its vapour pressure at 50 °C, so it would probably just condense there. The model doesn't let it, so any growth there may be false. At 175 °C in optB88-vdW the cycles don't settle, but swing, and their mean is given. Such swings need the model's uniform layer, and may not be real. In rev-vdW-DF2 at 150 to 400 °C a dose converts or removes nearly all of the main solid in the one layer within reach, so with a deeper reach it might go on. Near or below the simulated amounts of Cl*, DFT's layers rebuild the face or react, so their saturation is unsure, and a real face may go on reacting.", "rev-vdW-DF2": 0.0, "r²SCAN+rVV10": 0.0, "optB88-vdW": 0.0, "RPBE": 0.0}, {"member": "[CuI]3", "note": "For this halide the functionals may err downhill. rev-vdW-DF2's enthalpy of 1/4 [CuI]4(g) → Cu(s) + 1/2 I2(g) at 25 °C is 0.16 eV, 62% under ωB97M-V's 0.42 (which uses the metal's measured sublimation), and optB88-vdW's is near it. So their growth, above all by the precursor alone, may be false or begin too cold. Any metal from the precursor by itself grows at this compound face's rates, though it would soon cover the face, so such growth may be false. In rev-vdW-DF2 CuI's dose is over 10,000 times its vapour pressure at 50 to 175 °C, so it would probably just condense there. The model doesn't let it, so any growth there may be false. At 175 °C in optB88-vdW the cycles don't settle, but swing, and their mean is given. Such swings need the model's uniform layer, and may not be real. In rev-vdW-DF2 at 125 to 150 °C a dose converts or removes nearly all of the main solid in the one layer within reach, so with a deeper reach it might go on.", "rev-vdW-DF2": 0.0, "r²SCAN+rVV10": 0.0, "optB88-vdW": 0.0, "RPBE": 0.0}]}]}